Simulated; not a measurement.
{"film": "amorphous In–Ga–Zn oxide (In:Ga:Zn = 2:1:2)", "defect": "an oxygen vacancy", "series": "Oxygen vacancies in amorphous In–Ga–Zn oxide (In:Ga:Zn = 2:1:2), from site to site", "method": "Plane-wave PAW DFT in our DFT code, at the one k-point (¼, ¼, ¼) and at the film's own fixed lattice. r²SCAN found the structures, with the middle of a smooth cutoff at 330 eV in the searches and then at 540 eV. HSE06, DD-PBE0 and HISS are single points at those structures, at 510 eV. DD-PBE0 has 1/ε∞ = 0.265 of exact exchange, by the film's calculated ε∞, and HISS is a double range-separated hybrid. An even number of electrons was relaxed without spin, and then tested for a lower magnetic state in r²SCAN, but in the hybrids only at saddles with a narrow gap. \"HSE06, relaxed\" is no single point, but has each structure converged again in HSE06. At each charge DFT relaxed starting structures about the site, and for a full shell that stayed there a learned potential proposed more. The lowest form at the site was taken, which needn't be the lowest in the cell. Where hops were searched, it then settled, step by step, into any lower minimum that it reaches with its electrons kept, either over less than 0.2 eV or, if that minimum is no hop away, by a way no higher than its lowest hop. Values are for the settled form unless they say otherwise. A vacancy lies at that O site of the perfect film which is left over when all O are matched to those by the least movement, so it can move while trapped electrons stay on some of the same metals. An ionised one often settles at another site, and its main level then includes that move. Annealing, which wasn't done, would let an ionised one find lower sites and the glass close up further about it, and so raise its levels. A hop moves an O or H by over 1.5 Å to another site, or changes what an H is bonded to. It keeps any trapped electrons at every minimum and saddle on its way, and in r²SCAN has a barrier back of at least 0.15 eV. Its barrier is r²SCAN's highest saddle over the start, with no zero-point energy or correction for images. Where it has several, those within 0.1 eV of that one were tested too, and some lower ones, as where its prefactor is large. Its rate adds the waiting time over any of them that lengthens the wait by a quarter or more in some method. An untested one may still be the slowest. A rate is along that one way, and counts no time in any minimum but the start. A hop's end may fall further. A single hop may be undone, so these aren't the activation energies of diffusion. Climbing-image nudged elastic bands (NEBs) ran towards the likeliest neighbouring minima. A saddle was sought at each hump, and any that converged was relaxed down both sides, until saddles, or NEBs with no hump, joined the two ends, or a few rounds had run. The lowest hops found are given, with each sort of end in turn. Rates are from harmonic transition-state theory with quantum modes and no thermal expansion, times Skodje and Truhlar's tunnelling factor for a parabolic barrier. A prefactor is one saddle's rate divided by exp(−barrier/kT), so it includes the zero-point energy, which the barrier leaves out. Every method's rate has r²SCAN's prefactor, in which any other mode within 15 cm⁻¹ of zero counts as 15. The modes are the whole cell's, at the lower cutoff. Structures and charges are r²SCAN's. In, Ga and Zn count as bonded to O within 2.65, 2.35 and 2.5 Å, and to H within 2.45, 2.2 and 2.25. A bond to O is broken or made if it passes that by 0.15 Å on both sides. Coordinates are in Å from the O, the vacant site, the H or the middle of two H.", "film's_making": "The film is modelled by 7 cubic, periodic and stoichiometric cells of 161 atoms, with no surface and no hydrogen of their own. A learned potential cooled each from a melt, at 10 K/ps from 1,900 to 700 K, at no pressure. 1 more of this film's cells was dropped for beginning to crystallise. r²SCAN relaxed the cells to zero pressure, though a cube keeps a shear stress of about 1 GPa, and aged them: it put a vacancy (neutral, and +2) or a proton at each O, or a hydride beside each metal atom, relaxed, undid that and relaxed again, and kept any form that was over 0.04 eV lower with no O–O or metal–metal bond. A wider search can still find lower ones. A sputtered or ALD film isn't made so, and its structure may differ.", "known_errors": "At 34 sites r²SCAN's search was repeated with twice the effort and another seed. Of their 50 lowest barriers, 37 stayed within 0.05 eV. The rest moved by a median of 24%, and three several-fold, mostly as the defect began in another form. At the full cutoff and with opposite finite differences, 12 hops' r²SCAN prefactors moved by 0.08 of a decade (root mean square; 20%), but the harmonic approximation itself wasn't tested. Converged again in cells eight times as large, in r²SCAN at the lower cutoff, 61 barriers moved by 0.10 eV (root mean square; 12% of their mean), and most where the defect rearranges the film widely. Nine more had saddles whose filled level lay over r²SCAN's conduction edge or within 0.3 eV of it, and at least four of those ionised. Even with their electrons kept at the defect, the nine fell by 25% on average (17% in HSE06 at those structures), and two by over 75%. At the same structures, 31 r²SCAN barriers differed in VASP by 0.05 eV (root mean square; 6%). Against the RPA at the same structures, 36 barriers of defects with H were on average 12% lower in r²SCAN, and 7 to 8% in HSE06 and DD-PBE0, while HISS's scattered by 12%. For 24 of bare vacancies, the root mean square difference was 5% in HSE06 and DD-PBE0, 10% in r²SCAN and 14% in HISS. ", "lab_check": "We found no measured barrier or rate that is known to be this defect's, so these values are unchecked. Models of films' anneals and transistors' drift that were built on like calculations have missed their tests against measurements.", "cell": {"atoms": "In28 Ga14 Zn28 O91", "side_Å": 12.82, "film's_density_g/cm³": 6.03}, "site": "cell 6, site 137 (In2Ga2), an O that was chosen at random, apart from its cell's others", "charges": [{"charge": "+2", "start": {"vacant_O_site_in_the_perfect_film,_which_isn't_the_chosen_one": {"its_metals_(and_how_many_O_each_has)": "Ga at 1.88 Å (5 O), Zn at 2.09 Å (5 O), Zn at 2.11 Å (5 O), In at 2.25 Å (5 O)", "Bader_charge_e": -1.32, "electron's_potential_energy_over_the_mean_at_O_eV": 0.14}}, "search": "19 relaxations at neighbouring places, 42 NEBs and 46 saddles", "hops": [{"hop": "the vacancy moves", "saddles_on_the_way": 1, "film's_change": {"furthest_move": "O by 1.82 Å", "move_over_0.5_Å": "6 O and 1 Zn", "bonds_broken": "1 In–O and 2 Zn–O", "bonds_made": "2 In–O and 1 Zn–O"}, "saddle": {"its_unstable_mode_moves_most": "O", "moving_O's_metals": "Ga at 1.77 Å (4 O), In at 2.06 Å (5 O)", "atoms_within_3.5_Å_of_the_moving_O_xyz": "O 0.00 0.00 0.00; Ga -1.51 -0.21 0.89; In 1.45 -1.01 -1.06; O -2.38 1.41 0.48; O 0.97 2.80 0.37; O 2.31 0.83 -1.73; Zn -0.92 2.76 0.88; Zn 2.32 1.62 1.20; O -2.62 -1.68 0.70; O -1.53 -0.38 2.80; O 3.13 -0.09 0.82; O 1.58 -2.84 -0.01; O 0.56 -1.71 -2.76; In 1.12 2.57 -1.82"}, "end": {"metals_about_the_emptied_site": "In2Ga2"}, "end_over_the_start_eV": {"r²SCAN": 0.03, "HSE06": 0.1, "DD-PBE0": 0.1, "HISS": 0.08, "HSE06, relaxed": 0.09}, "barrier_eV": {"r²SCAN": 0.2, "HSE06": 0.26, "DD-PBE0": 0.25, "HISS": 0.22, "HSE06, relaxed": 0.24}, "barrier's_range_across_methods": {"eV": 0.05, "percent_of_their_mean": 23}, "notes": ["It has no rates, as the start or the saddle has another imaginary mode, or the saddle none."]}, {"hop": "the vacancy moves", "saddles_on_the_way": 3, "film's_change": {"furthest_move": "O by 2.06 Å", "move_over_0.5_Å": "7 O, 1 In and 1 Zn", "bonds_broken": "3 In–O and 3 Zn–O", "bonds_made": "3 In–O and 2 Zn–O"}, "saddle": {"its_unstable_mode_moves_most": "O", "moving_O's_metals": "Ga at 1.77 Å (4 O), In at 2.04 Å (6 O)", "atoms_within_3.5_Å_of_the_moving_O_xyz": "O 0.00 0.00 0.00; Ga -1.47 -0.20 0.96; In 1.55 -1.01 -0.87; O -2.33 1.41 0.50; O 2.40 0.88 -1.50; O 1.07 2.80 0.46; Zn -0.84 2.78 0.86; Zn 2.38 1.56 1.27; O -2.53 -1.71 0.81; O -1.45 -0.36 2.86; O 3.15 -0.18 0.88; O 1.64 -2.85 0.09; In 1.22 2.62 -1.74; O 1.17 -1.25 -2.95; O -0.92 2.88 -1.65; In -2.59 1.60 -1.64; O -1.80 -1.90 -2.32", "imaginary_wavenumber_cm⁻¹": 60}, "end": {"metals_about_the_emptied_site": "InGaZn2"}, "end_over_the_start_eV": {"r²SCAN": -0.15, "HSE06": -0.09, "DD-PBE0": -0.09, "HISS": -0.08, "HSE06, relaxed": -0.1}, "barrier_eV": {"r²SCAN": 0.25, "HSE06": 0.3, "DD-PBE0": 0.29, "HISS": 0.26, "HSE06, relaxed": 0.3}, "barrier's_range_across_methods": {"eV": 0.05, "percent_of_their_mean": 18}, "zero-point_change_eV": 0.02, "other_saddles_that_slow_it": [{"over_r²SCAN's_highest_eV": {"r²SCAN": -0.05, "HSE06": -0.03, "DD-PBE0": -0.02, "HISS": 0.02}, "imaginary_wavenumber_cm⁻¹": 59, "zero-point_change_eV": 0.01, "prefactor_THz": {"100 °C": 2.6, "250 °C": 2.8, "400 °C": 2.9}}], "rates": {"100 °C": {"prefactor_THz": 3.1, "log10_of_the_rate_per_second": {"r²SCAN": 9.0, "HSE06": 8.2, "DD-PBE0": 8.3, "HISS": 8.5, "HSE06, relaxed": 8.2}, "range_in_decades": 0.8}, "250 °C": {"prefactor_THz": 3.6, "log10_of_the_rate_per_second": {"r²SCAN": 10.0, "HSE06": 9.4, "DD-PBE0": 9.5, "HISS": 9.6, "HSE06, relaxed": 9.4}, "range_in_decades": 0.6}, "400 °C": {"prefactor_THz": 3.8, "log10_of_the_rate_per_second": {"r²SCAN": 10.5, "HSE06": 10.1, "DD-PBE0": 10.1, "HISS": 10.2, "HSE06, relaxed": 10.0}, "range_in_decades": 0.5}}, "notes": ["Its rates count the other saddle given too, while the barrier and the prefactor beside them are those of r²SCAN's highest alone. A height over it is from single points at both saddles, as the search left them, with spin tested only at a narrow gap. Relaxed HSE06 takes HSE06's."]}, {"hop": "the vacancy moves", "saddles_on_the_way": 1, "film's_change": {"furthest_move": "O by 2.53 Å", "move_over_0.5_Å": "5 O and 2 Zn", "bonds_broken": "1 In–O and 3 Zn–O", "bonds_made": "1 Ga–O and 5 Zn–O"}, "saddle": {"its_unstable_mode_moves_most": "O", "moving_O's_metals": "In at 2.10 Å (5 O), In at 2.21 Å (5 O), Ga at 2.29 Å (5 O), Zn at 2.49 Å (4 O)", "atoms_within_3.5_Å_of_the_moving_O_xyz": "O 0.00 0.00 0.00; In 0.63 1.01 -1.73; In 2.08 -0.01 0.75; Ga -1.81 1.40 0.22; Zn -0.03 -2.25 -1.06; O -1.38 1.79 -1.59; O 2.55 -0.05 -1.44; O 1.47 0.07 2.65; O -1.90 -2.33 -0.93; O -1.83 1.32 2.20; O -3.15 0.11 0.22; Zn -0.04 1.07 3.03; Ga -3.04 -0.84 -1.35", "imaginary_wavenumber_cm⁻¹": 162}, "end": {"metals_about_the_emptied_site": "In3Zn"}, "end_over_the_start_eV": {"r²SCAN": -0.54, "HSE06": -0.52, "DD-PBE0": -0.51, "HISS": -0.48}, "barrier_eV": {"r²SCAN": 0.45, "HSE06": 0.53, "DD-PBE0": 0.54, "HISS": 0.66, "HSE06, relaxed": 0.53}, "barrier's_range_across_methods": {"eV": 0.2, "percent_of_their_mean": 38}, "zero-point_change_eV": -0.02, "rates": {"100 °C": {"prefactor_THz": 3.2, "log10_of_the_rate_per_second": {"r²SCAN": 6.4, "HSE06": 5.4, "DD-PBE0": 5.1, "HISS": 3.6, "HSE06, relaxed": 5.3}, "range_in_decades": 2.8}, "250 °C": {"prefactor_THz": 2.8, "log10_of_the_rate_per_second": {"r²SCAN": 8.1, "HSE06": 7.3, "DD-PBE0": 7.2, "HISS": 6.1, "HSE06, relaxed": 7.3}, "range_in_decades": 2.0}, "400 °C": {"prefactor_THz": 2.7, "log10_of_the_rate_per_second": {"r²SCAN": 9.0, "HSE06": 8.5, "DD-PBE0": 8.3, "HISS": 7.5, "HSE06, relaxed": 8.4}, "range_in_decades": 1.5}}, "notes": ["At the end, relaxing in HSE06 led to another structure, with a move of 1.0 Å, so that has no value."]}]}, {"charge": "0", "start": {"vacant_O_site_in_the_perfect_film": {"its_metals_(and_how_many_O_each_has)": "Ga at 1.98 Å (5 O), Ga at 2.05 Å (5 O), In at 2.15 Å (5 O), In at 2.33 Å (6 O)", "Bader_charge_e": -1.33, "electron's_potential_energy_over_the_mean_at_O_eV": -0.21}, "trapped_electrons": {"of_the_highest_filled_level": "In with 4 O has 20% (and gains 0.67 e), Ga with 4 O has 4% (and gains 0.14 e)", "closest_of_those_metals": "In–Ga at 3.51 Å, against 3.67 in the perfect film"}}, "search": "13 relaxations at neighbouring places, 13 NEBs and 14 saddles", "ionising": "It can give electrons to the conduction band. In r²SCAN the lowest such way found has its top 0.02 eV over the start. That is only an upper bound, and has no rate, since the band lies well over its true edge at this k-point.", "hops": "None with a converged saddle and its electrons trapped all the way was found within about 3.5 eV, which doesn't show that there is none."}], "note_on_the_runs": "A run of rough relaxations has up to four, with the time of all and the steps of the longest.", "run_times": ["rough r²SCAN relaxations of a search, in our DFT code, 10 runs (160 atoms): 40 to 812 s each on 8 vCPUs (AMD EPYC, Intel Xeon).", "rough r²SCAN bands, with their saddles and descents, in our DFT code, 55 runs (160 atoms): 129 to 1,794 s each on 8 vCPUs (AMD EPYC).", "r²SCAN saddle search and single point, in our DFT code, 4 runs (160 atoms): 277 to 379 s each on 8 vCPUs (AMD EPYC).", "single points in HSE06, DD-PBE0, HISS, with the search for lower states, in our DFT code, 6 runs (160 atoms): 41 to 72 s each on one H200.", "HSE06 saddle search and single point, in our DFT code, 3 runs (160 atoms): 25 to 39 s each on one H200.", "r²SCAN relaxation and single point, in our DFT code, 3 runs (160 atoms): 214 to 283 s each on 8 vCPUs (AMD EPYC).", "HSE06 relaxation and single point, in our DFT code, 3 runs (160 atoms): 20 to 30 s each on one H200.", "the whole cell's rough r²SCAN force constants, by finite differences, in our DFT code, 4 runs (160 atoms): 162 to 184 s each on one H200.", "the whole cell's rough r²SCAN force constants, by finite differences, in our DFT code (160 atoms): 230 s on one H100.", "single points in r²SCAN, HSE06, DD-PBE0, HISS, with the search for lower states, in our DFT code, 2 runs (160 atoms): 41 to 42 s each on one H100."]}